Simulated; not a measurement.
{"property": "ideal shear strength", "host": "In2O3", "host_structure": "bixbyite-type", "load": "shear on (0 1 1) along [1 -1 1]", "series": ["Ideal strengths of bixbyite-type In2O3", "The ideal strength of bixbyite-type crystals in shear on (0 1 1) along [1 -1 1]"], "definition": "The crystal's (0 1 1) planes, whose normal is z, are sheared evenly towards [1 -1 1], which is x, with its atoms and the other five stresses relaxed. The ideal strength is the first peak of the true stress against the engineering strain, along a path that keeps the cell's periodicity and the symmetry that the load leaves. It is an upper bound for a crystal with no defects, and real ones usually fail far below it.", "method": "r²SCAN, PBEsol and RPBE each relaxed the crystal and followed its own path, in VASP 6.6.1 (a patched build), in a cell of 40 atoms with 32 k-points and Gaussian smearing of 0.07 eV. All values are from plane waves to 600 eV and the PAW datasets In_d_GW and O_GW_new. Stresses were corrected for the basis's Pulay stress. An optimiser of ours relaxed whatever the load's symmetry leaves free, until what was left should change the stress by about 1% or 0.02 GPa, though a point, even the peak, can be some 6% high where the crystal is about to give way. The highest point was then nudged, within that symmetry, and relaxed again more tightly. A fall of under 2% or 0.03 GPa isn't counted as a peak. The peak is the highest calculated point, so its strain can be off by half a step, and its stress can be about 2% low. HSE06 is a single point at r²SCAN's peak, on 8 k-points. Its stress is the slope of its energy along that path, with r²SCAN's change to the finer mesh added, so it only estimates its own peak. The runs had no spin. Gaps are those on the k-mesh. There is no spin–orbit coupling, zero-point motion or temperature.", "known_errors": "On the cases calculated so far, the main method missed its check against published measurements, most of them taken from abstracts or at second hand: a crystal's lowest limit in shear differed from the stress at an indenter's first pop-in by 38% (1.9 GPa) at the median of 22 crystals, and was the higher in 12, and the order was right in 83% of the pairs whose measurements differ by over 30%. In a sample of cases, a finer k-mesh with less smearing moved most peaks by under 1%, but several metals' by up to 7%. Where a curve pauses, the mesh can also decide whether that pause counts as the first peak, and so change the value severalfold. Single points in a second code, our DFT code, on the same structures gave most peak stresses within 2%, and all over 1 GPa within 6%. Where PBEsol's peak was estimated in the same way as HSE06's, as a test, it missed that functional's own by 1% at the median, but by over 10% in a few cases.", "peak_stress_GPa": {"r2SCAN": 12.6, "PBEsol": 11.9, "RPBE": 9.74, "HSE06": 12.5}, "agreement": "The methods span 2.86 GPa, or 24% of their mean size.", "strain_at_the_peak_percent": {"r2SCAN": 24.5, "PBEsol": 24.5, "RPBE": 22.0}, "how_the_path_ends": {"r2SCAN, PBEsol and RPBE": "The stress passes through a smooth peak."}, "earlier_instability": "Whether a distortion that the path forbids sets in earlier wasn't tested.", "peak_stress_over_modulus_under_this_load_r2SCAN": 0.196, "unstrained_crystal": {"space_group": "Ia-3 (206)", "conventional_cell_to_which_the_indices_refer": {"r2SCAN": {"a_ang": 10.159}, "PBEsol": {"a_ang": 10.159}, "RPBE": {"a_ang": 10.379}}, "modulus_under_this_load_from_the_elastic_constants_r2SCAN_GPa": 64, "the_same_from_a_parabola_through_the_path's_first_three_points_r2SCAN_GPa": 64, "structure_r2SCAN": {"cell_ang": [[-2.933, -4.147, 7.183], [8.798, 0.0, 0.0], [-2.933, 8.294, 0.0]], "atoms_ang": ["In 1.466 2.074 3.592", "In -1.466 -2.074 3.592", "In -1.466 4.147 0.000", "In 4.399 0.000 0.000", "In 4.200 2.829 1.796", "In 4.598 -2.829 5.387", "In -1.267 4.006 3.348", "In 4.200 6.362 0.244", "In 1.267 -0.896 5.144", "In -4.200 2.970 5.631", "In -1.267 1.318 5.387", "In -1.665 6.976 1.796", "In 4.200 0.141 3.835", "In -1.267 -2.214 6.939", "In 1.665 5.043 2.040", "In 7.132 1.178 1.552", "O 3.622 2.292 3.856", "O 3.793 4.906 5.226", "O 3.361 -1.009 5.549", "O 0.954 -2.041 6.918", "O 0.861 4.146 3.913", "O 0.690 4.267 6.861", "O 3.886 4.939 1.900", "O 6.293 3.237 1.691", "O 0.954 1.250 5.548", "O 3.361 1.920 7.126", "O -2.072 3.389 5.227", "O -2.243 5.882 3.649", "O -0.690 1.855 3.327", "O -0.861 -0.759 1.957", "O -0.428 5.157 1.634", "O 1.979 6.189 0.265", "O 2.072 0.001 3.270", "O 2.243 -0.120 0.322", "O -0.954 -0.791 5.283", "O -3.361 0.911 5.492", "O 1.979 2.897 1.636", "O -0.428 2.227 0.057", "O 5.004 0.758 1.956", "O 5.175 -1.735 3.535"]}}, "path_r2SCAN": {"columns": ["strain_percent", "stress_GPa", "energy_meV_per_atom", "volume_change_percent", "strain_along_z_percent", "the_In–O_bond_that_stretches_most_ang", "gap_eV"], "rows": ["0.0 | 0.0 | 0.0 | 0.0 | 0.0 | 2.228 | 1.65", "1.4 | 0.9 | 0.5 | 0.0 | 0.0 | 2.237 | 1.65", "3.5 | 2.24 | 3.2 | 0.0 | 0.0 | 2.252 | 1.63", "7.0 | 4.45 | 12.8 | -0.1 | -0.1 | 2.281 | 1.56", "10.5 | 6.59 | 28.6 | -0.2 | -0.2 | 2.316 | 1.48", "14.0 | 8.62 | 50.5 | -0.3 | -0.3 | 2.363 | 1.4", "17.5 | 10.5 | 78.1 | -0.4 | -0.5 | 2.43 | 1.31", "21.0 | 11.9 | 110.5 | -0.5 | -0.6 | 2.544 | 1.23", "24.5 | 12.6 | 146.0 | -0.3 | -0.4 | 2.804 | 1.15", "28.0 | 12.2 | 181.4 | 0.5 | 0.1 | 3.066 | 1.08"]}, "path_PBEsol_strain_percent_and_stress_GPa": "0.0 0.0; 1.4 0.84; 3.5 2.1; 7.0 4.18; 10.5 6.19; 14.0 8.11; 17.5 9.85; 21.0 11.2; 24.5 11.9; 28.0 11.6", "path_RPBE_strain_percent_and_stress_GPa": "0.0 0.0; 1.4 0.79; 3.5 1.96; 7.0 3.88; 10.5 5.74; 14.0 7.45; 17.5 8.87; 21.0 9.69; 22.0 9.74; 24.5 9.49", "at_the_highest_stress_r2SCAN": {"space_group": "P-1 (2)", "stresses_xx_yy_zz_yz_xz_xy_GPa_tension_positive": [0.0, 0.01, 0.0, 0.0, 12.6, 0.0], "bonds_in_the_cell_with_their_lengths_unstrained_and_here_ang": ["2 In–O: 2.23 to 2.80", "2 In–O: 2.23 to 2.58", "2 In–O: 2.18 to 2.51", "2 In–O: 2.23 to 2.43", "2 In–O: 2.18 to 2.35", "2 In–O: 2.21 to 2.38", "2 In–O: 2.14 to 2.27", "28 more sets", "2 In–O: 2.14 to 2.04", "2 In–O: 2.21 to 2.09", "2 In–O: 2.18 to 2.06"], "structure": {"cell_ang": [[-1.429, -4.172, 7.156], [8.747, 0.0, 0.0], [-2.369, 8.349, 0.0]], "atoms_ang": ["In 2.474 2.089 3.578", "In -0.714 -2.086 3.578", "In -1.184 4.175 0.000", "In 4.373 0.000 0.000", "In 4.824 2.866 1.702", "In 5.613 -2.833 5.354", "In -0.202 3.964 3.290", "In 4.624 6.318 0.066", "In 2.479 -0.987 5.063", "In -2.670 3.011 5.483", "In 0.125 1.311 5.454", "In -0.664 7.010 1.801", "In 5.151 0.213 3.866", "In 0.325 -2.141 7.090", "In 2.470 5.164 2.092", "In 7.619 1.166 1.673", "O 4.591 2.332 3.915", "O 5.303 4.878 5.057", "O 4.648 -0.862 5.733", "O 2.553 -2.154 6.798", "O 1.907 4.334 3.966", "O 2.775 4.147 6.796", "O 4.616 4.968 1.694", "O 6.904 3.262 1.953", "O 2.330 1.193 5.488", "O 5.286 1.972 7.149", "O -0.533 3.360 5.320", "O -0.960 5.921 3.645", "O 0.358 1.845 3.241", "O -0.354 -0.701 2.098", "O 0.301 5.040 1.423", "O 2.396 6.331 0.358", "O 3.041 -0.157 3.190", "O 2.174 0.030 0.360", "O 0.332 -0.790 5.461", "O -1.956 0.915 5.203", "O 2.619 2.984 1.667", "O -0.337 2.205 0.007", "O 5.482 0.817 1.835", "O 5.908 -1.743 3.511"]}}, "gaps_there_on_HSE06's_mesh_eV": {"HSE06": 2.08, "r2SCAN": 1.15}, "run_times": ["r²SCAN relaxation of the crystal, in VASP (40 atoms): 2,118 s on 32 vCPUs (Intel Xeon).", "r²SCAN relaxations along the path, in VASP, 9 runs (40 atoms): 1,513 to 6,288 s each on 32 vCPUs (AMD EPYC, Intel Xeon).", "HSE06 single point at the peak, in VASP (40 atoms): 19,018 s on 32 vCPUs (AMD EPYC).", "r²SCAN single point at the peak, in VASP (40 atoms): 429 s on 32 vCPUs (AMD EPYC).", "r²SCAN phonons and stiffness of the unstrained crystal, in VASP (40 atoms): 32,089 s on 32 vCPUs (AMD EPYC).", "PBEsol relaxation of the crystal, in VASP (40 atoms): 697 s on 32 vCPUs (AMD EPYC).", "PBEsol relaxations along the path, in VASP, 6 runs (40 atoms): 1,558 to 3,575 s each on 32 vCPUs (AMD EPYC, Intel Xeon).", "RPBE relaxation of the crystal, in VASP (40 atoms): 916 s on 32 vCPUs (AMD EPYC).", "RPBE relaxations along the path, in VASP, 7 runs (40 atoms): 1,358 to 3,099 s each on 32 vCPUs (AMD EPYC)."]}